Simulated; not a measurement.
{"title": "Ordered monolayers of R–SH (R = 11-hydroxyundecyl) on bare rutile TiO₂(110)", "method": "Plane-wave PAW DFT in VASP 6.6.1, at 0 K with no vibrations. rev-vdW-DF2 relaxed the structures, and r²SCAN+rVV10, optB88-vdW and BEEF-vdW are single points on those. The three vdW-DFs use VASP's recommended PAW datasets at 500 eV, and r²SCAN+rVV10 harder ones at 600 eV. The single points have real-space projectors, a dipole correction and on a metal a finer mesh of k-points than the relaxations. Smearing is Gaussian, of 0.15 eV on a metal and otherwise 0.03, and energies are extrapolated to none. At each density, rigid molecules with extended chains were packed from random starts, the learned potential PET-MAD-S with D3 relaxed and varied the best of those, and DFT relaxed the lowest few. The free molecule is the lowest of up to four conformers, with its chain extended. A second search on the potential began from the lowest arrangements of the heads and their protons that it had found with ethyl tails.", "known_errors": "This kind of calculation missed our marks against measured monolayers, each of which was compared at its measured density, or else at the one with the lowest energy per molecule. For 33 layers the change of work function was off by 0.5 to 0.6 eV (69 to 87%, by the functional), mostly too negative, which is about as poor as guessing one value. Only 8 of those were measured from a clean face, and there rev-vdW-DF2 was off by 0.4 eV (56%). The tilts of 22 were off by 23° (109%), mostly too large. The thicknesses of 13 were off by 18%, and the densities of 18 by 19%, both mostly too small. The energies are unchecked. A second, harder search of 55 random layers found a packing over 0.1 eV lower for 3 of them, by up to 0.3 eV (16%). It moved their changes of work function, which depend strongly on the packing, by about 0.14 eV (12%) on average, and by up to 1.6 eV. Finer k-points moved 16 layers' energies by at most 0.02 eV (0.3% on average). The layer is a perfect crystal with at most three molecules in its cell, on a flat face. So small a cell can space the heads unevenly, which overstates a layer's crowding. A real layer has disordered chains, domains and pinholes, and may rebuild the face, as thiolates do on Cu, Ag and Au by binding adatoms. The search started from the stated form of the head, with acidic protons free to move, so another form may be lower. No barrier to forming the layer, or to its falling apart, was calculated. The energies leave out the entropy that a gas loses on binding, and any solvent, so they don't by themselves say which density forms. ", "face": {"name": "bare rutile TiO₂(110)", "made": "The slab was cut from the bulk crystal, with 3 trilayers, of which the lowest is held. Its back has split water, which stands in for the crystal below. It keeps the lattice constants of r²SCAN+rVV10, and was relaxed again in each layer's own cell.", "caveat": "Binding on this face swings with the number of layers. On the bare slab, split water is bound about 0.1 eV (8%) more strongly than the mean for six and seven layers, and NH₃ within 2% of it. The slab's highest filled level lies in its lower half, about 0.3 eV inside the upper half's gap."}, "molecule": {"formula": "C₁₁H₂₄OS", "smiles": "SCCCCCCCCCCCO", "R": "11-hydroxyundecyl"}, "equation": "R–SH → RS* + H*", "notation": "* marks what is on the face, and a negative energy is downhill from the clean face and the gas. The H* is on one of the face's anions. A tilt is from the face's normal, and the thickness runs from the clean face's highest atom to each molecule's highest, both other than H, and is averaged over the cell's molecules. The change of work function is that of the vacuum level over the face, against that under the slab. It leaves out band bending.", "layers": [{"molecules_per_nm²": 5.23, "area_per_molecule_Å²": 19.1, "molecules_in_the_cell": 2, "k_points": "3×3", "energy_of_the_equation_per_molecule_eV": {"rev-vdW-DF2": -1.57, "r²SCAN+rVV10": -1.65, "optB88-vdW": -2.04, "BEEF-vdW": -1.02}, "energy_per_area_in_rev-vdW-DF2_eV_per_nm²": -8.2, "change_of_work_function_eV": {"rev-vdW-DF2": 0.88, "r²SCAN+rVV10": 0.93, "optB88-vdW": 0.89, "BEEF-vdW": 0.95}, "tilt_of_each_tail_degrees": [28, 28], "thickness_Å": 15.3, "gauche_bonds_within_the_cell's_tails": 0, "each_molecule's_bonds_to_the_face_Å": ["S–Ti 2.39", "none"], "packings_relaxed_with_the_potential": 464, "DFT's_other_packings_above_it_eV_per_molecule": [0.02, 0.26], "notes_on_the_results": {"doubts": ["Not every molecule has a bond to the face, going by distances.", "Protons moved as it relaxed. In each cell the molecules have given 1 to the face, where by the equation they give 2. The values are of the relaxed structure."]}}, {"molecules_per_nm²": 3.49, "area_per_molecule_Å²": 28.7, "molecules_in_the_cell": 2, "k_points": "2×3", "energy_of_the_equation_per_molecule_eV": {"rev-vdW-DF2": -1.78, "r²SCAN+rVV10": -1.95, "optB88-vdW": -2.27, "BEEF-vdW": -1.03}, "energy_per_area_in_rev-vdW-DF2_eV_per_nm²": -6.2, "change_of_work_function_eV": {"rev-vdW-DF2": -1.36, "r²SCAN+rVV10": -1.34, "optB88-vdW": -1.36, "BEEF-vdW": -1.29}, "tilt_of_each_tail_degrees": [57, 55], "thickness_Å": 9.6, "gauche_bonds_within_the_cell's_tails": 0, "each_molecule's_bonds_to_the_face_Å": ["S–Ti 2.78", "S–Ti 2.39"], "packings_relaxed_with_the_potential": 462, "DFT's_other_packings_above_it_eV_per_molecule": [0.01, 0.01, 0.2], "notes_on_the_results": {"doubts": ["Protons moved as it relaxed. In each cell the molecules have given 1 to the face, where by the equation they give 2. The values are of the relaxed structure."]}}, {"molecules_per_nm²": 2.61, "area_per_molecule_Å²": 38.3, "molecules_in_the_cell": 1, "k_points": "3×3", "energy_of_the_equation_per_molecule_eV": {"rev-vdW-DF2": -1.75, "r²SCAN+rVV10": -1.9, "optB88-vdW": -2.2, "BEEF-vdW": -1.13}, "energy_per_area_in_rev-vdW-DF2_eV_per_nm²": -4.6, "change_of_work_function_eV": {"rev-vdW-DF2": -1.36, "r²SCAN+rVV10": -1.31, "optB88-vdW": -1.36, "BEEF-vdW": -1.28}, "tilt_of_each_tail_degrees": [64], "thickness_Å": 7.7, "gauche_bonds_within_the_cell's_tails": 0, "each_molecule's_bonds_to_the_face_Å": ["S–Ti 2.41"], "packings_relaxed_with_the_potential": 225, "DFT's_other_packings_above_it_eV_per_molecule": [0.0, 0.01]}], "between_the_densities": {"molecules_per_nm²_with_the_lowest_energy_per_molecule": {"rev-vdW-DF2": 3.49, "r²SCAN+rVV10": 3.49, "optB88-vdW": 3.49, "BEEF-vdW": 2.61}, "one_density_is_within_0.05_eV_of_the_lowest_in_every_method": false, "energy_of_each_added_molecule_eV": {"from 2.61 to 3.49 per nm²": {"rev-vdW-DF2": -1.9, "r²SCAN+rVV10": -2.1, "optB88-vdW": -2.5, "BEEF-vdW": -0.7}, "from 3.49 to 5.23 per nm²": {"rev-vdW-DF2": -1.1, "r²SCAN+rVV10": -1.1, "optB88-vdW": -1.6, "BEEF-vdW": -1.0}}, "note": "An added molecule's energy is a small difference between two layers, which magnifies their errors several times."}, "structure_of_one_layer": {"molecules_per_nm²": 3.49, "cell_Å": [[7.142, 5.23, 0.0], [-3.83, 5.23, 0.0], [0.0, 0.0, 48.0]], "atoms_Å": ["O 3.42 10.30 1.39 held", "H -3.14 5.73 1.00 held", "O -1.92 2.62 2.00 held", "H 4.75 8.48 1.43 held", "Ti 0.00 0.00 3.27 held", "Ti -0.72 3.49 3.27 held", "O 0.44 1.90 3.27 held", "O -1.89 5.08 3.27 held", "O -1.92 2.62 4.54 held", "O -3.80 5.25 5.32", "Ti -1.91 2.62 6.69", "Ti -2.66 6.08 6.66", "O -1.46 4.52 6.56", "O 0.04 2.46 6.59", "O -3.82 5.21 7.88", "O -1.94 2.66 8.57", "Ti -3.84 5.23 10.06", "Ti -0.67 3.57 9.92", "O 0.45 1.89 9.95", "O -1.88 5.12 10.00", "O -1.89 2.57 11.18", "O -1.35 6.81 1.39 held", "H -0.76 7.48 1.00 held", "O 0.47 4.36 2.00 held", "H -0.01 5.00 1.43 held", "Ti 2.38 1.74 3.27 held", "Ti 1.66 5.23 3.27 held", "O 2.82 3.64 3.27 held", "O 0.49 6.82 3.27 held", "O 0.47 4.36 4.54 held", "O -1.46 6.96 5.31", "Ti 0.47 4.36 6.61", "Ti -0.27 7.84 6.41", "O 0.90 6.25 6.54", "O 2.42 4.20 6.57", "O -1.42 6.98 7.90", "O 0.45 4.38 8.56", "Ti -1.46 7.00 9.76", "Ti 1.65 5.26 10.00", "O 2.86 3.67 9.85", "O 0.48 6.88 10.03", "O 0.49 4.34 11.11", "O 1.03 8.56 1.39 held", "H 1.62 9.22 1.00 held", "O 2.85 6.10 2.00 held", "H 2.37 6.74 1.43 held", "Ti 4.76 3.49 3.27 held", "Ti 4.04 6.97 3.27 held", "O 5.20 5.38 3.27 held", "O 2.87 8.56 3.27 held", "O 2.85 6.10 4.54 held", "O 0.95 8.73 5.29", "Ti 2.85 6.12 6.61", "Ti 2.19 9.64 6.52", "O 3.29 8.00 6.54", "O 4.79 5.94 6.58", "O 0.97 8.67 7.82", "O 2.81 6.17 8.55", "Ti 0.93 8.73 9.59", "Ti 3.97 6.93 9.90", "O 5.17 5.36 9.87", "O 2.85 8.60 10.02", "O 2.88 6.09 11.11", "S -1.56 7.54 12.49", "C -0.23 6.64 13.38", "C -0.74 5.32 13.94", "C 0.34 4.64 14.77", "C -0.09 3.28 15.32", "C 0.99 2.63 16.18", "C 0.58 1.27 16.75", "C 1.66 0.62 17.61", "C 1.25 -0.74 18.18", "C 2.32 -1.42 19.04", "C 1.87 -2.81 19.49", "C 2.90 -3.56 20.34", "O 2.63 -4.97 20.45", "H 0.61 6.48 12.70", "H 0.09 7.31 14.20", "H -1.04 4.66 13.10", "H -1.64 5.49 14.55", "H 1.25 4.51 14.15", "H 0.63 5.30 15.61", "H -1.02 3.39 15.90", "H -0.33 2.61 14.47", "H 1.25 3.31 17.01", "H 1.91 2.51 15.58", "H 0.32 0.59 15.91", "H -0.34 1.38 17.35", "H 1.93 1.30 18.44", "H 2.59 0.50 17.01", "H 0.33 -0.62 18.77", "H 0.99 -1.41 17.34", "H 2.54 -0.78 19.92", "H 3.26 -1.50 18.47", "H 1.65 -3.42 18.60", "H 0.93 -2.72 20.05", "H 2.98 -3.10 21.34", "H 3.89 -3.50 19.86", "H 1.74 -5.14 20.81", "S -0.19 0.18 12.44", "C -0.86 -1.38 13.14", "C 0.20 -2.06 14.02", "C -0.24 -3.42 14.55", "C 0.85 -4.10 15.39", "C 0.42 -5.45 15.96", "C 1.49 -6.13 16.82", "C 1.05 -7.46 17.42", "C 2.12 -8.09 18.30", "C 1.72 -9.43 18.93", "C 2.86 -10.00 19.77", "C 2.61 -11.34 20.43", "O 3.82 -11.66 21.14", "H -1.76 -1.12 13.71", "H -1.14 -2.06 12.31", "H 0.45 -1.39 14.86", "H 1.12 -2.17 13.43", "H -1.15 -3.31 15.17", "H -0.51 -4.08 13.70", "H 1.76 -4.23 14.77", "H 1.14 -3.43 16.22", "H 0.13 -6.13 15.13", "H -0.50 -5.32 16.57", "H 1.79 -5.45 17.64", "H 2.40 -6.28 16.21", "H 0.76 -8.16 16.61", "H 0.13 -7.30 18.02", "H 3.04 -8.24 17.70", "H 2.39 -7.38 19.10", "H 1.45 -10.15 18.13", "H 0.82 -9.30 19.55", "H 3.12 -9.27 20.56", "H 3.76 -10.11 19.13", "H 2.38 -12.11 19.67", "H 1.75 -11.28 21.13", "H 3.72 -12.52 21.60", "H -0.88 8.71 12.37", "H -1.46 1.91 11.80"]}, "run_times": ["rev-vdW-DF2 relaxation of a molecule in VASP, with the learned potential PET-MAD-S choosing the steps, 4 runs (37 atoms): 345 to 493 s each on 32 vCPUs (AMD EPYC, Intel Xeon).", "single points of a molecule in VASP, in rev-vdW-DF2, optB88-vdW, BEEF-vdW (37 atoms): 361 s on 32 vCPUs (AMD EPYC).", "single points of a molecule in VASP, in r²SCAN+rVV10 (37 atoms): 386 s on 32 vCPUs (Intel Xeon).", "search over packings with the learned potential PET-MAD-S and D3, 12 runs (60 to 137 atoms): 437 to 1,198 s each on 32 vCPUs (AMD EPYC, Intel Xeon).", "rev-vdW-DF2 relaxation in VASP, with the learned potential PET-MAD-S choosing the steps, 13 runs (63 to 137 atoms): 608 to 6,451 s each on 32 vCPUs (AMD EPYC, Intel Xeon).", "rev-vdW-DF2 relaxation in VASP, with the learned potential PET-MAD-S choosing the steps, 4 runs (42 atoms): 836 to 1,228 s each on 16 vCPUs (AMD EPYC).", "single points in VASP, in rev-vdW-DF2, optB88-vdW, BEEF-vdW, 4 runs (63 to 137 atoms): 675 to 970 s each on 32 vCPUs (AMD EPYC).", "single points in VASP, in r²SCAN+rVV10, 6 runs (42 to 137 atoms): 689 to 2,021 s each on 32 vCPUs (AMD EPYC, Intel Xeon).", "single points in VASP, in rev-vdW-DF2, with spin, 3 runs (79 to 137 atoms): 420 to 2,151 s each on 32 vCPUs (AMD EPYC).", "single points in VASP, in rev-vdW-DF2, optB88-vdW, BEEF-vdW, 2 runs (42 atoms): 888 to 928 s each on 16 vCPUs (AMD EPYC, Intel Xeon).", "search over packings with the learned potential PET-MAD-S and D3, 6 runs (51 to 79 atoms): 196 to 541 s each on 16 vCPUs (AMD EPYC, Intel Xeon)."]}